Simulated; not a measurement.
{"formula": "KRu2(P2O7)2", "space_group": "P-1", "property": "magnetic ground state among collinear orders", "method": {"name": "r²SCAN", "program": "dft", "known_error": "On oxides and halides that come out as metals without a U in our tests, it told rightly whether a magnet has a net moment or is an antiferromagnet in 25 of 44, and gave moments to 32 of 38 that have no magnetic order. Its competing phases and elements may have used any of our builds. Put on one zero, their energies agreed within 0.13 meV per atom in nine of ten, but about one magnetic run in fifty ended in another state."}, "notes": ["The moments are spins alone, and a site's is that within a sphere whose radius is about 0.4 of its atom's shortest bond. That holds only a third to three quarters of a 4d or 5d ion's spin.", "A label such as Ru1 counts that element's sites, in the structure's order.", "Without a U, r²SCAN can turn an insulating oxide or halide with moments into a metal.", "r²SCAN can give a metal moments that are too large, or that the real one lacks, and can choose the wrong order."], "caution": "Some of these results are doubtful; see the notes after them.", "values": {"magnetic_order": "ferromagnetic", "kind_of_order_is_decided_in_this_method": false, "net_moment_μB_per_formula_unit": 3.0, "magnetisation_T": 0.13, "site_moments_μB": {"Ru1": 0.82, "Ru2": 0.94, "O2": 0.04, "O5": 0.06, "O6": 0.06}, "spin_polarisation_at_fermi_level_percent": -100, "whole_band_gap_of_the_insulating_spin_eV": 2.27, "list_of_orders": [{"order": "parallel spins", "energy_meV_per_magnetic_atom": 0}, {"order": "spins opposed in none of the Ru1–Ru1 pairs at 4.81 Å, all of the Ru1–Ru2 pairs at 5.30 Å, none at 5.55 Å and all of the Ru1–Ru1 pairs at 7.20 Å", "energy_meV_per_magnetic_atom": 2.1}, {"order": "spins opposed in none of the Ru1–Ru1 pairs at 4.81 Å, half of the Ru1–Ru2 pairs at 5.30 Å, half at 5.55 Å and all of the Ru1–Ru1 pairs at 7.20 Å", "energy_meV_per_magnetic_atom": 5.5}, {"order": "spins opposed in all of the Ru1–Ru1 pairs at 4.81 Å, all of the Ru1–Ru2 pairs at 5.30 Å, none at 5.55 Å and none of the Ru1–Ru1 pairs at 7.20 Å", "energy_meV_per_magnetic_atom": 11.5}]}, "structure": {"cell": {"a": 4.81, "b": 7.197, "c": 7.885, "alpha": 91, "beta": 92.72, "gamma": 106.16}, "sites": [["K", "1a", 0, 0, 0], ["Ru", "1b", 0, 0, 0.5], ["Ru", "1e", 0.5, 0.5, 0], ["P", "2i", 0.0296, 0.6218, 0.754], ["P", "2i", 0.3773, 0.7583, 0.3071], ["O", "2i", 0.1024, 0.8065, 0.6594], ["O", "2i", 0.1171, 0.3565, 0.0816], ["O", "2i", 0.1821, 0.8933, 0.3071], ["O", "2i", 0.191, 0.5466, 0.359], ["O", "2i", 0.3052, 0.5607, 0.7909], ["O", "2i", 0.376, 0.1928, 0.5586], ["O", "2i", 0.4703, 0.7449, 0.1245]], "relaxed_in": "r²SCAN", "starting_structure": "a guess, made by putting other elements into another crystal's structure, and relaxing or resizing it with learned potentials"}, "ground_state": {"method": "r²SCAN", "program": "dft", "energy_above_hull_meV_per_atom": 0}, "notes_on_the_results": {"notes": ["By their coarse meshes of k-points, the list's energies can be several meV off.", "The polarisation is averaged over about 0.1 eV, and is negative since it favours the minority spin.", "The magnetic order is undecided, since the lowest states are too close to rank with confidence. One of them has opposed spins and no net moment, and the values are for another.", "This is the lowest state found from 14 collinear starts. The list's distances and energies, per Ru, are from rougher runs with fewer k-points, on the structure relaxed from parallel spins. With the two compared states relaxed and with the full k-points, the best other state (spins opposed in all of the Ru1–Ru1 pairs at 4.81 Å, all of Ru1–Ru2 at 5.30 Å, none at 5.55 Å and none of Ru1–Ru1 at 7.20 Å) lies 1.8 meV per Ru higher. The list leaves out further states, from +5.5 up.", "It is a half-metal, with its gap in the majority spin.", "The ground state leaves out spin–orbit coupling, which is strong on Ru, and can change or remove the moments, and with them the order and any gap."]}}